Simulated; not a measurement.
{"property": "nucleation of a metal on a surface: a small cluster", "metal": "W", "atoms": 2, "substrate": "Ge(100)-(2×1), with one H on each dimer atom", "series": ["W clusters on Ge(100)-(2×1), with one H on each dimer atom, by the number of atoms", "Clusters of 2 atoms on Ge(100)-(2×1), with one H on each dimer atom, by the metal", "Clusters of 2 W atoms, by the substrate"], "slab": "The slab was cut from the bulk crystal, with 7 atomic layers and an H-capped back. The lowest 2 layers and their H are held. Its cell has 80 atoms.", "method": "Plane-wave PAW DFT, with a dipole correction, a 2×2 k-mesh shifted off Γ and 0.03 eV of Gaussian smearing, from which the energies are extrapolated to none. r²SCAN+rVV10 (cutoff 510 eV) chose the structures. PBEsol (510 eV) and rev-vdW-DF2 (510 eV) relaxed those again wherever they give a value, with no wider search. All are on r²SCAN+rVV10's lattice. HSE06+D3(BJ) (510 eV) gives single points on r²SCAN+rVV10's structures. In the DFT code each final energy had a search for lower electronic states with collinear spins, which doesn't try every magnetic order. There is no spin–orbit, zero-point or thermal term, and no vibrations were calculated. The free atom is in each method's lowest state, which needn't be the real atom's.", "search": "The learned potentials PET-MAD-S v1.6.0 and PET-OMat-S v1.0.0 (with D3) and a third one relaxed 486 random, grown and altered starts, some of them as deep as the lone adatom, and any that split or came within 4.3 Å of its periodic image was dropped. r²SCAN+rVV10 at 450 eV on a 1×1 k-mesh shifted off Γ began to relax 16 of their low structures, and went on with 2, of which 1 had the full settings. A potential also chose some of the relaxations' steps, but every structure here ends on DFT's own forces (at most 0.06 eV/Å, or 0.08 in the other relaxed methods). The lone adatom was relaxed from a structure that another search had found.", "definitions": "On the learned potentials most of this metal's clusters break bonds of this surface, so flat and heaped ones aren't compared. The energies are of the lowest structure that was met by relaxing clusters onto the surface, and include any reaction, so the binding against free atoms is only a lower bound. A positive binding is a gain.", "known_errors": "This method missed our own marks against measurements. In r²SCAN+rVV10, dimers' binding on metals had a median error of 47% (0.09 eV; always guessing the measured median gives 34%), too strong in 6 of 14, with the right sign in 10 of 11 changes over 0.1 eV. Lone atoms' binding, nearly all on metals, had a median error of 26% (0.53 eV; always guessing the measured median gives 15%), too strong in 21 of 26, with the right sign in 48 of 62 changes over 0.1 eV. Whether the flat cluster of six is the lower gave the observed wetting in 50 of 59 pairs, and wrongly said 'wets' in 9 and 'does not wet' in 0, while guessing that metals alone are wetted gets 50. No nitride, silica or passivated face was among these. A search of twice the effort from another seed, on 5 random pairs of this sort, ended over 0.1 eV lower for 3 of 10 structures and as much higher for 1 (by at most 0.6 eV, or 4% of that one's binding against free atoms).", "doubts": ["Some of these results are doubtful; see the notes after them."], "energies_eV": {"binding per atom, against lone adatoms": {"r²SCAN+rVV10": 0.6, "PBEsol": 0.28, "rev-vdW-DF2": 0.41, "HSE06+D3(BJ)": 0.27}, "energy per atom over the bulk metal": {"r²SCAN+rVV10": 2.68, "PBEsol": 2.43, "rev-vdW-DF2": 2.33}, "binding per atom, against free atoms": {"r²SCAN+rVV10": 5.67, "PBEsol": 6.71, "rev-vdW-DF2": 6.4, "HSE06+D3(BJ)": 5.52}}, "agreement_on_the_sign": {"binding per atom, against lone adatoms": "all 4 methods agree"}, "structures_in_r²SCAN+rVV10": {"surface_cell_ang": [[11.31, 0.0], [0.0, 11.31]], "lowest": {"shape": "a line", "distances_between_neighbours_ang": [2.39], "each_atom's_nearest_in_the_slab_ang": ["H 1.71, H 1.82, H 1.87, Ge 2.56, Ge 2.61, Ge 2.65", "H 1.71, H 1.82, H 1.87, Ge 2.56, Ge 2.61, Ge 2.65"], "heights_over_the_clean_slab's_highest_atom_but_H_ang": [1.05, 1.05], "slab_bonds_parted": {"Ge–H": 4}, "largest_move_of_a_slab_atom_but_H_ang": 0.27, "bader_charge_e": 2.03, "atoms'_Hirshfeld_moments_muB": [0.0, 0.0], "moment_of_the_cell_muB": 0.0, "highest_filled_and_lowest_empty_level_on_the_mesh_from_the_vacuum_eV": [-5.35, -4.45], "binding_within_the_cluster_lifted_off_and_frozen_eV": 3.23, "binding_of_that_frozen_cluster_to_the_slab_eV": 8.11, "distance_to_its_periodic_image_ang": 9.8, "atoms_from_its_middle_ang": ["W 0.85 -0.85 0.00", "W -0.85 0.85 0.00"], "nearest_slab_atoms_ang": ["H 1.59 -0.52 1.50", "H -0.52 1.59 1.50", "H 0.80 0.80 -0.77", "H -0.66 -0.66 1.09", "Ge 3.21 -0.49 -0.92", "Ge -0.49 3.21 -0.92", "Ge 0.34 -3.24 -0.89", "Ge -3.24 0.34 -0.89", "Ge 1.36 -1.53 -2.50", "Ge -1.53 1.36 -2.50"]}}, "states_in_HSE06+D3(BJ)": {"lowest": {"moment_of_the_cell_muB": 0.0, "highest_filled_and_lowest_empty_level_on_the_mesh_from_the_vacuum_eV": [-5.48, -4.26]}, "clean slab": {"band_edges_from_the_vacuum_on_a_2x2_mesh_through_Gamma_eV": [-5.07, -3.34]}}, "lone_adatom": {"binding_against_the_free_atom_eV": {"r²SCAN+rVV10": 5.07, "PBEsol": 6.43, "rev-vdW-DF2": 5.99, "HSE06+D3(BJ)": 5.25}, "in_r²SCAN+rVV10": {"each_atom's_nearest_in_the_slab_ang": ["H 1.71, H 1.71, Ge 2.50, Ge 2.50, Ge 2.78, Ge 2.78, Ge 2.78, Ge 2.78"], "heights_over_the_clean_slab's_highest_atom_but_H_ang": [-0.84], "slab_bonds_parted": {"Ge–Ge": 1, "Ge–H": 2}, "largest_move_of_a_slab_atom_but_H_ang": 1.0, "bader_charge_e": 0.67, "atoms'_Hirshfeld_moments_muB": [0.0], "moment_of_the_cell_muB": 0.0, "highest_filled_and_lowest_empty_level_on_the_mesh_from_the_vacuum_eV": [-5.16, -3.74]}}, "free_atom's_unpaired_electrons": {"r²SCAN+rVV10": 6.0, "PBEsol": 6.0, "rev-vdW-DF2": 6.0, "HSE06+D3(BJ)": 6.0}, "bulk_metal_cohesive_energy_eV": {"r²SCAN+rVV10": 8.35, "PBEsol": 9.14, "rev-vdW-DF2": 8.73}, "clean_slab_in_r²SCAN+rVV10": {"band_edges_from_the_vacuum_on_a_2x2_mesh_through_Gamma_eV": [-4.9, -3.54]}, "notes_on_the_results": {"doubts": ["The lone adatom lies 0.8 Å below the slab's highest atom but H, and so in the surface or a hollow of it.", "In r²SCAN+rVV10 the lone adatom has sunk into the surface, while 2 of the 2 atoms of the cluster that the energies use lie over 1.5 Å higher. So its bindings against lone adatoms include the cost of bringing those up, and don't say how atoms bind when they meet on top of the surface.", "On the learned potentials, bonds of the slab parted under 100% of the clusters of four that were let down on it. Such structures are many, so a lower one may well have been missed, for the lone adatom too."]}, "run_times": ["relaxations with a learned potential, and not DFT, 3 runs (81 to 82 atoms): 12 to 15 s each on one shared H100.", "search for a cluster's structures on the learned potential PET-MAD-S v1.6.0, 2 runs (81 to 82 atoms): 337 to 1,255 s each on 8 vCPUs (AMD EPYC, Intel Xeon).", "search for a cluster's structures on the learned potential PET-OMat-S v1.0.0, 2 runs (81 to 82 atoms): 427 to 510 s each on 8 vCPUs (AMD EPYC, Intel Xeon).", "r²SCAN+rVV10 points of a first look at a cluster, in the DFT code, 10 runs (81 to 82 atoms): 300 to 694 s each on 8 vCPUs (AMD EPYC, AMD EPYC 9755, Intel Xeon).", "r²SCAN+rVV10 points of a first look at a cluster (first steps chosen on PET-MAD-S v1.6.0, corrected to them), in the DFT code, 4 runs (81 to 82 atoms): 381 to 899 s each on 8 vCPUs (AMD EPYC 9755, Intel Xeon).", "r²SCAN+rVV10 points of a first look at a cluster (first steps chosen on PET-OMat-S v1.0.0, corrected to them), in the DFT code, 2 runs (81 to 82 atoms): 395 to 577 s each on 8 vCPUs (Intel Xeon).", "r²SCAN+rVV10 points that relax a cluster, in the DFT code, 2 runs (81 to 82 atoms): 53 to 84 s each on 8 vCPUs (AMD EPYC 9755, Intel Xeon).", "r²SCAN+rVV10 points that relax a cluster (first steps chosen on PET-MAD-S v1.6.0, corrected to them), in the DFT code (82 atoms): 415 s on 8 vCPUs (Intel Xeon).", "r²SCAN+rVV10 points that relax a cluster, with the search for lower states, in the DFT code, 2 runs (81 to 82 atoms): 460 to 492 s each on 16 vCPUs (AMD EPYC, Intel Xeon).", "search for a cluster's structures at the lone adatom's depth, on the learned potential PET-MAD-S v1.6.0, 2 runs (82 atoms): 117 to 133 s each on 16 vCPUs (Intel Xeon).", "search for a cluster's structures at the lone adatom's depth, on the learned potential PET-OMat-S v1.0.0, 2 runs (82 atoms): 105 to 128 s each on 16 vCPUs (AMD EPYC).", "r²SCAN+rVV10 points of a first look at a cluster (first steps chosen on PET-MAD-S v1.6.0, corrected to them), in the DFT code, 4 runs (82 atoms): 23 to 38 s each on one H100.", "r²SCAN+rVV10 points of a first look at a cluster (first steps chosen on PET-OMat-S v1.0.0, corrected to them), in the DFT code, 4 runs (82 atoms): 23 to 34 s each on one H100.", "PBEsol points that relax a cluster, with the search for lower states, in the DFT code, 2 runs (81 to 82 atoms): 295 to 333 s each on 16 vCPUs (Intel Xeon, Intel Xeon Platinum 8488C).", "rev-vdW-DF2 points that relax a cluster, with the search for lower states, in the DFT code, 2 runs (81 to 82 atoms): 167 to 557 s each on 16 vCPUs (AMD EPYC, Intel Xeon).", "HSE06+D3(BJ) single point of a cluster on its slab, with the search for lower states, in the DFT code, 2 runs (81 to 82 atoms): 1,087 to 1,146 s each on 32 vCPUs (AMD EPYC, Intel Xeon).", "r²SCAN+rVV10 single points of a cluster lifted off its slab, with the search for lower states, in the DFT code (2 atoms): 237 s on 8 vCPUs (AMD EPYC 9755).", "r²SCAN+rVV10 relaxation of a clean slab (80 atoms): 316 s on 16 vCPUs (AMD EPYC 9755).", "test of whether clusters break a slab's bonds, on the learned potential PET-MAD-S v1.6.0 (84 atoms): 268 s on 4 vCPUs (Intel Xeon).", "test of whether clusters break a slab's bonds, on the learned potential PET-OMat-S v1.0.0 (84 atoms): 154 s on 4 vCPUs (Intel Xeon).", "drawing of a cluster's random starts, 5 runs (81 to 83 atoms): 3 to 5 s each on 4 vCPUs (AMD EPYC).", "PBEsol relaxation of a clean slab, 2 runs (80 atoms): 43 to 98 s each on 16 vCPUs (AMD EPYC, AMD EPYC 9755).", "rev-vdW-DF2 relaxation of a clean slab, 2 runs (80 atoms): 25 to 334 s each on 16 vCPUs (AMD EPYC, Intel Xeon).", "r²SCAN+rVV10 points that relax a cluster, with the search for lower states, in the DFT code (81 atoms): 30 s on one H100.", "PBEsol points that relax a cluster, with the search for lower states, in the DFT code (81 atoms): 15 s on one H100.", "rev-vdW-DF2 points that relax a cluster, with the search for lower states, in the DFT code (81 atoms): 18 s on one H100.", "HSE06+D3(BJ) single point of a cluster on its slab, with the search for lower states, in the DFT code (81 atoms): 52 s on one H100.", "r²SCAN+rVV10 single point of a clean slab, with the search for lower states, in the DFT code (80 atoms): 222 s on 16 vCPUs (Intel Xeon 6975P-C).", "r²SCAN+rVV10 states of a free atom in the DFT code (1 atoms): 32 s on 8 vCPUs (AMD EPYC).", "r²SCAN+rVV10 relaxation of a bulk metal in the DFT code (1 atoms): 8 s on 8 vCPUs (AMD EPYC).", "r²SCAN+rVV10 single point of a clean slab, for its band edges, in the DFT code (80 atoms): 12 s on 32 vCPUs (Intel Xeon).", "PBEsol single point of a clean slab, with the search for lower states, in the DFT code (80 atoms): 71 s on 16 vCPUs (AMD EPYC 9R45).", "PBEsol states of a free atom in the DFT code (1 atoms): 14 s on 8 vCPUs (AMD EPYC).", "PBEsol relaxation of a bulk metal in the DFT code (1 atoms): 8 s on 8 vCPUs (AMD EPYC).", "rev-vdW-DF2 single point of a clean slab, with the search for lower states, in the DFT code (80 atoms): 356 s on 16 vCPUs (Intel Xeon).", "rev-vdW-DF2 states of a free atom in the DFT code (1 atoms): 27 s on 8 vCPUs (AMD EPYC).", "rev-vdW-DF2 relaxation of a bulk metal in the DFT code (1 atoms): 9 s on 8 vCPUs (AMD EPYC).", "HSE06+D3(BJ) single point of a clean slab, with the search for lower states, in the DFT code (80 atoms): 2,283 s on 32 vCPUs (AMD EPYC 9755).", "HSE06+D3(BJ) states of a free atom in the DFT code (1 atoms): 36 s on 8 vCPUs (AMD EPYC).", "HSE06+D3(BJ) single point of a clean slab, for its band edges, in the DFT code (80 atoms): 117 s on 32 vCPUs (AMD EPYC 9755)."]}